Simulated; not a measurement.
{"series": "The ideal strength of fcc Al in tension along [1 0 0], by pressure", "what_changes": "the hydrostatic pressure", "about": "These values are gathered from the members' own records, and the series may have further members that aren't given here. A pair of members is compared in the methods that have both. The methods disagree on it if two put it in opposite orders, each by more than any stated margin, and it's otherwise too close to tell if one is within that margin. Signs are counted likewise. A percentage is null where the mean size is within the margin. Agreement between methods doesn't show that they're right.", "quantities": [{"quantity": "the peak stress, in GPa", "methods_and_checks": [{"for": ["-2 GPa", "4 GPa", "8 GPa"], "about": "The ideal strength is the first peak of the true stress against the engineering strain, along a path that keeps the cell's periodicity and the symmetry that the load leaves. It is an upper bound for a crystal with no defects, and real ones usually fail far below it. Each functional followed its own path in VASP 6.6.1 (a patched build). Values of this sort haven't been checked against measurements."}, {"for": ["0 GPa"], "about": "The ideal strength is the first peak of the true stress against the engineering strain, along a path that keeps the cell's periodicity and the symmetry that the load leaves. It is an upper bound for a crystal with no defects, and real ones usually fail far below it. Each functional followed its own path in VASP 6.6.1 (a patched build). On the cases calculated so far, the main method missed its check against published measurements, most of them taken from abstracts or at second hand: the limit in tension should be at least the strength of the best whiskers, nanowires and sheets, and was 2.4 times that at the median of 31 axes. But it was over 10% below in 5, mostly fcc metals along [1 1 0], whose measurements are themselves doubtful. Over all, the order was right in 84% of the pairs whose measurements differ by over 30%."}], "members": [{"member": "-2 GPa", "note": "In r²SCAN the path becomes unstable at about 17.8% strain and 11.0 GPa, which is 82% of its highest stress, by a soft phonon at q = (0.5, 0.5, -0.5). Beyond that the crystal would leave this path. It may fail there, or turn into a less symmetric form that carries more, which wasn't followed.", "r2SCAN": 13.3, "PBEsol": 11.4, "RPBE": 9.9}, {"member": "0 GPa", "note": "In r²SCAN the path becomes unstable at about 17.6% strain and 12.3 GPa, which is 80% of its highest stress, by a soft phonon at q = (0.5, 0.5, -0.5). Beyond that the crystal would leave this path. It may fail there, or turn into a less symmetric form that carries more, which wasn't followed.", "r2SCAN": 15.3, "PBEsol": 13.4, "RPBE": 11.9}, {"member": "4 GPa", "note": "In r²SCAN the path becomes unstable at no more than 17.5% strain and 14.9 GPa, which is 77% of its highest stress, by a soft phonon at q = (0.5, 0.5, -0.5). Beyond that the crystal would leave this path. It may fail there, or turn into a less symmetric form that carries more, which wasn't followed.", "r2SCAN": 19.3, "PBEsol": 17.4, "RPBE": 15.8}, {"member": "8 GPa", "note": "In r²SCAN the path becomes unstable at about 17.1% strain and 17.2 GPa, which is 74% of its highest stress, by a soft phonon at q = (0.5, 0.5, -0.5). Beyond that the crystal would leave this path. It may fail there, or turn into a less symmetric form that carries more, which wasn't followed.", "r2SCAN": 23.3, "PBEsol": 21.2, "RPBE": 19.7}], "agreement": {"margin": 0.2, "all methods": {"on_each_member's_sign": {"agree": 4, "disagree": 0}, "on_each_pair's_order": {"agree": 6, "disagree": 0}}, "PBEsol against r2SCAN": {"on_each_member's_sign": {"agree": 4, "disagree": 0}, "on_each_pair's_order": {"agree": 6, "disagree": 0}, "mean_difference": -1.95, "mean_absolute_difference_as_percent_of_the_mean_size": 11.0, "mean_absolute_difference_in_changes_between_members_as_percent_of_their_mean_size": 1.8}, "RPBE against r2SCAN": {"on_each_member's_sign": {"agree": 4, "disagree": 0}, "on_each_pair's_order": {"agree": 6, "disagree": 0}, "mean_difference": -3.48, "mean_absolute_difference_as_percent_of_the_mean_size": 19.5, "mean_absolute_difference_in_changes_between_members_as_percent_of_their_mean_size": 2.1}}}, {"quantity": "the strain at the peak, in per cent", "methods_and_checks": [{"for": ["-2 GPa", "4 GPa", "8 GPa"], "about": "The ideal strength is the first peak of the true stress against the engineering strain, along a path that keeps the cell's periodicity and the symmetry that the load leaves. It is an upper bound for a crystal with no defects, and real ones usually fail far below it. Each functional followed its own path in VASP 6.6.1 (a patched build). Values of this sort haven't been checked against measurements."}, {"for": ["0 GPa"], "about": "The ideal strength is the first peak of the true stress against the engineering strain, along a path that keeps the cell's periodicity and the symmetry that the load leaves. It is an upper bound for a crystal with no defects, and real ones usually fail far below it. Each functional followed its own path in VASP 6.6.1 (a patched build). On the cases calculated so far, the main method missed its check against published measurements, most of them taken from abstracts or at second hand: the limit in tension should be at least the strength of the best whiskers, nanowires and sheets, and was 2.4 times that at the median of 31 axes. But it was over 10% below in 5, mostly fcc metals along [1 1 0], whose measurements are themselves doubtful. Over all, the order was right in 84% of the pairs whose measurements differ by over 30%."}], "members": [{"member": "-2 GPa", "note": "In r²SCAN the path becomes unstable at about 17.8% strain and 11.0 GPa, which is 82% of its highest stress, by a soft phonon at q = (0.5, 0.5, -0.5). Beyond that the crystal would leave this path. It may fail there, or turn into a less symmetric form that carries more, which wasn't followed.", "r2SCAN": 30.0, "PBEsol": 35.0, "RPBE": 32.5}, {"member": "0 GPa", "note": "In r²SCAN the path becomes unstable at about 17.6% strain and 12.3 GPa, which is 80% of its highest stress, by a soft phonon at q = (0.5, 0.5, -0.5). Beyond that the crystal would leave this path. It may fail there, or turn into a less symmetric form that carries more, which wasn't followed.", "r2SCAN": 30.0, "PBEsol": 37.5, "RPBE": 35.0}, {"member": "4 GPa", "note": "In r²SCAN the path becomes unstable at no more than 17.5% strain and 14.9 GPa, which is 77% of its highest stress, by a soft phonon at q = (0.5, 0.5, -0.5). Beyond that the crystal would leave this path. It may fail there, or turn into a less symmetric form that carries more, which wasn't followed.", "r2SCAN": 35.0, "PBEsol": 40.0, "RPBE": 37.5}, {"member": "8 GPa", "note": "In r²SCAN the path becomes unstable at about 17.1% strain and 17.2 GPa, which is 74% of its highest stress, by a soft phonon at q = (0.5, 0.5, -0.5). Beyond that the crystal would leave this path. It may fail there, or turn into a less symmetric form that carries more, which wasn't followed.", "r2SCAN": 35.0, "PBEsol": 40.0, "RPBE": 40.0}], "agreement": {"margin": 2.0, "all methods": {"on_each_member's_sign": {"agree": 4, "disagree": 0}, "on_each_pair's_order": {"agree": 4, "disagree": 0, "too_close_to_tell": 2}}, "PBEsol against r2SCAN": {"on_each_member's_sign": {"agree": 4, "disagree": 0}, "on_each_pair's_order": {"agree": 4, "disagree": 0, "too_close_to_tell": 2}, "mean_difference": 5.62, "mean_absolute_difference_as_percent_of_the_mean_size": 17.3, "mean_absolute_difference_in_changes_between_members_as_percent_of_their_mean_size": 37.5}, "RPBE against r2SCAN": {"on_each_member's_sign": {"agree": 4, "disagree": 0}, "on_each_pair's_order": {"agree": 4, "disagree": 0, "too_close_to_tell": 2}, "mean_difference": 3.75, "mean_absolute_difference_as_percent_of_the_mean_size": 11.5, "mean_absolute_difference_in_changes_between_members_as_percent_of_their_mean_size": 50.0}}}]}